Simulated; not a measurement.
{"subject": "Diffusion of Ag along the coincidence interface of Cu(111) with N-terminated TiN(111)", "series": ["Solutes and the host's own atoms diffusing along the coincidence interface of Cu(111) with N-terminated TiN(111), in which the moving element changes", "Diffusion of Ag along interfaces of Cu (fcc), in which the liner or cap changes"], "method": "Plane-wave PAW r²SCAN, at a cutoff of 510 eV, with no spin–orbit coupling, zero-point energy, tunnelling or entropy. The periodic cell has 147 sites and one defect, 8.8 Å from its images. Its size is fixed, as are the atoms at its second interface, 14.0 Å away through the Cu and 8.9 Å on the other side. The perfect crystal's cell has 108 sites, and meshes that are about as dense. A learned potential proposed the defect's forms and the hops between them, some of several atoms at once, from 4.5 Å into the Cu, where heights are negative, to 1.0 Å beyond the interface. The guest wasn't tried on the sites of the TiN or inside that, where it may lie lower. An optimiser of ours then relaxed on r²SCAN's forces the forms that might be lowest, and the forms and saddles of the lowest routes, aiming at 0.03 eV/Å, on 6 k-points and with a Gaussian smearing of 0.25 eV. Those runs had no spin. Hops in which atoms pass from site to site in a ring round the cell were left out. Each relaxed hop was traced from end to end, in steps that move no atom by more than about 1 Å, so a short one may have no points but its ends and its top. No frequencies were calculated. Each energy is a single point on 36 k-points, with a search for lower electronic states, extrapolated from a smearing of 0.15 eV. There the program solves a few k-points and interpolates to the rest, and the search's trials take a coarser mesh. The other methods are such single points on r²SCAN's deciding structures, on 36 k-points, scaled to their own volume of Cu: PBEsol (480 eV, lengths × 0.9964) and RPBE (480 eV, lengths × 1.0269). Lengths, charges and moments are r²SCAN's. A route is a chain of hops that carries Ag on without end, at least partly along the named direction, and its migration barrier is its highest point over that defect's lowest form. A guest and its vacancy or extra atom travel together, within about half the cell's width, so routes on which they part are left out. Each activation energy counts from the lowest state in its own cell, so where the interface binds the mover it can have a higher one than the crystal and still carry more. An activation energy adds the cost of forming that defect from the lowest state of Ag in the same cell, with the host's atoms taken from or given to the perfect crystal.", "known_errors": "In random cases without a gap, a second search, twice as hard and on another potential, changed the easiest direction's value by 0.03 eV on average (2% of the mean value), and by over 0.1 eV in 4 of 32, and the other direction's by 0.02 eV on average (1% of the mean value), and by over 0.1 eV in 3 of 32. In tests, mostly of metals' grain boundaries, a new search in a cell of about twice the area changed the easiest direction's value by 0.15 eV on average (8% of the mean value), and by over 0.1 eV in 7 of 12, and the other direction's by 0.13 eV on average (6% of the mean value), and by over 0.1 eV in 3 of 11. One ordered boundary or interface at 0 K isn't a real one, which is more disordered and has many routes.", "lab_check": "This sort missed its lab check, of activation energies along wires' interfaces. Differences between liners or caps were off by 0.39 eV, or 128% of their measured size. Real liners and caps are often amorphous, and ours are crystals.", "clean_interface": {"method": "r²SCAN", "surface_cells_of_wire_and_partner": [4, 3], "angle_between_their_shortest_lattice_vectors_deg": 30.0, "wire_strain_percent": 0, "partner_principal_strains_percent": [-2.4, -2.4], "wire_thickness_A": 14.0, "partner_thickness_A": 8.9, "wire_atoms_in_a_full_layer": 12, "wire_atoms_added_at_the_interface": 0, "wires_outer_layers": [{"atoms": 12, "spacing_from_the_partners_first_layer_A": 1.69}], "pairs_across_the_interface": {"Cu-N": {"shortest_A": 1.9, "within_2.44_A": {"pairs_per_nm2": 31.6, "mean_A": 2.13}}, "Cu-Ti": {"shortest_A": 2.81, "within_3.5_A": {"pairs_per_nm2": 27.1, "mean_A": 3.06}}}, "work_of_separation_J_m2": 2.07, "work_of_parting_one_layer_within_the_wire_J_m2": 3.47, "found_by": "learned potentials' searches over translations and the number of the wire's atoms, with the lowest forms relaxed in r²SCAN. The orientation and termination were chosen, and the interface was kept sharp."}, "in_the_perfect_crystal": [{"defect": "Ag on a site", "searched": {"PET-MAD": {"starts": 5, "forms": 1}, "r²SCAN": {"forms": 1}}, "forms": [{"form": "A", "Ag": {"neighbours_A": {"Cu": [2.59, 2.59, 2.59, 2.59, 2.59, 2.59, 2.59, 2.59, 2.59, 2.59, 2.59, 2.6]}, "next_atom_beyond_those_A": 3.57, "Voronoi_volume_A3": 12.3, "from_the_nearest_Cu_site_A": 0.0, "Bader_charge_e": -0.17}, "over_the_lowest_form_eV": {"r²SCAN": 0.0}}], "lowest_form_over_the_lowest_state_of_Ag_here_eV": {"r²SCAN": 0.0, "PBEsol": 0.0, "RPBE": 0.0}}, {"defect": "Ag in place of Cu, with one Cu vacancy", "searched": {"PET-MAD": {"starts": 20, "forms": 6, "paths": 13}, "r²SCAN": {"forms": 2, "paths": 2, "further_tops_looked_at": 1}}, "forms": [{"form": "A", "Ag": {"neighbours_A": {"Cu": [2.55, 2.55, 2.55, 2.55, 2.59, 2.59, 2.63, 2.64, 2.64, 2.64, 2.69]}, "next_atom_beyond_those_A": 3.43, "Voronoi_volume_A3": 13.5, "from_the_nearest_Cu_site_A": 0.14, "Bader_charge_e": -0.15}, "emptiest_Cu_site_before_it_was_emptied": {"neighbours_A": {"Cu": [2.53, 2.53, 2.53, 2.53, 2.53, 2.53, 2.53, 2.53, 2.53, 2.53, 2.53, 2.53]}, "next_atom_beyond_those_A": 3.58, "Voronoi_volume_A3": 11.4}, "nearest_atom_to_that_site_now_A": 2.38, "Ag_to_that_A": 2.38, "over_the_lowest_form_eV": {"r²SCAN": 0.0}}, {"form": "B", "Ag": {"neighbours_A": {"Cu": [2.58, 2.59, 2.59, 2.59, 2.59, 2.59, 2.6, 2.6, 2.6, 2.6, 2.6, 2.6]}, "next_atom_beyond_those_A": 3.56, "Voronoi_volume_A3": 12.3, "from_the_nearest_Cu_site_A": 0.02, "Bader_charge_e": -0.17}, "emptiest_Cu_site_before_it_was_emptied": {"neighbours_A": {"Cu": [2.53, 2.53, 2.53, 2.53, 2.53, 2.53, 2.53, 2.53, 2.53, 2.53, 2.53, 2.53]}, "next_atom_beyond_those_A": 3.58, "Voronoi_volume_A3": 11.4}, "nearest_atom_to_that_site_now_A": 2.45, "Ag_to_that_A": 4.36, "over_the_lowest_form_eV": {"r²SCAN": 0.15}}], "lowest_form_over_the_lowest_state_of_Ag_here_eV": {"r²SCAN": 1.0, "PBEsol": 1.11, "RPBE": 0.87}, "main_hops": [{"hop": 1, "between_forms": ["A", "A"], "atoms_that_move_A": [["Ag", 2.24]], "Ag_at_the_top": {"neighbours_A": {"Cu": [2.44, 2.44, 2.44, 2.44, 2.77, 2.77, 2.77, 2.77]}, "next_atom_beyond_those_A": 3.3, "Voronoi_volume_A3": 15.3, "Bader_charge_e": -0.05}, "top_over_its_two_ends_eV": {"r²SCAN": [0.63, 0.63]}, "top_over_the_lowest_form_eV": {"r²SCAN": 0.63}}, {"hop": 2, "between_forms": ["A", "B"], "atoms_that_move_A": [["Cu", 2.43]], "Cu_at_the_top": {"neighbours_A": {"Cu": [2.34, 2.34, 2.34, 2.34]}, "next_atom_beyond_those_A": 2.72, "Voronoi_volume_A3": 14.4, "Bader_charge_e": 0.08}, "top_over_its_two_ends_eV": {"r²SCAN": [0.8, 0.65]}, "top_over_the_lowest_form_eV": {"r²SCAN": 0.8}}], "lowest_route_in_any_direction": {"hops_in_a_repeat": 7, "repeat_A": 2.53, "highest_hop": 2, "migration_barrier_eV": {"r²SCAN": 0.8, "PBEsol": 0.81, "RPBE": 0.69}}}, {"defect": "Ag as an interstitial, or on a site beside an interstitial Cu atom", "not_calculated": "The learned potential put this defect's forms, and any routes that it found, over 1 eV above another's."}], "at_the_interface": [{"defect": "Ag on a site", "searched": {"PET-MAD": {"starts": 20, "forms": 4}, "r²SCAN": {"forms": 2}}, "forms": [{"form": "A", "Ag": {"height_A": -2.85, "neighbours_A": {"Cu": [2.58, 2.58, 2.58, 2.59, 2.59, 2.59, 2.59, 2.59, 2.59, 2.62, 2.62, 2.62]}, "next_atom_beyond_those_A": 3.47, "Voronoi_volume_A3": 12.4, "from_the_nearest_Cu_site_A": 0.02, "Bader_charge_e": -0.17}, "over_the_lowest_form_eV": {"r²SCAN": 0.0}}, {"form": "B", "Ag": {"height_A": -2.91, "neighbours_A": {"Cu": [2.52, 2.56, 2.56, 2.58, 2.59, 2.59, 2.59, 2.59, 2.6, 2.61, 2.62, 2.63]}, "next_atom_beyond_those_A": 3.55, "Voronoi_volume_A3": 12.2, "from_the_nearest_Cu_site_A": 0.02, "Bader_charge_e": -0.17}, "over_the_lowest_form_eV": {"r²SCAN": 0.06}}], "lowest_form_over_the_lowest_state_of_Ag_here_eV": {"r²SCAN": 0.0, "PBEsol": 0.0, "RPBE": 0.0}}, {"defect": "Ag in place of Cu, with one Cu vacancy", "searched": {"PET-MAD": {"starts": 96, "forms": 63, "paths": 102}, "r²SCAN": {"forms": 12, "paths": 11}}, "forms": [{"form": "A", "Ag": {"height_A": -2.74, "neighbours_A": {"Cu": [2.55, 2.55, 2.55, 2.56, 2.58, 2.59, 2.62, 2.62, 2.66, 2.66, 2.71]}, "next_atom_beyond_those_A": 3.33, "Voronoi_volume_A3": 13.6, "from_the_nearest_Cu_site_A": 0.15, "Bader_charge_e": -0.14}, "emptiest_Cu_site_before_it_was_emptied": {"height_A": -0.81, "neighbours_A": {"N": [2.17, 2.18]}, "next_atom_beyond_those_A": 2.51, "Voronoi_volume_A3": 10.9}, "nearest_atom_to_that_site_now_A": 2.19, "Ag_to_that_A": 2.37, "over_the_lowest_form_eV": {"r²SCAN": 0.0}}, {"form": "B", "Ag": {"height_A": -2.8, "neighbours_A": {"Cu": [2.49, 2.54, 2.55, 2.55, 2.59, 2.61, 2.61, 2.62, 2.63, 2.65, 2.67]}, "next_atom_beyond_those_A": 3.37, "Voronoi_volume_A3": 13.4, "from_the_nearest_Cu_site_A": 0.14, "Bader_charge_e": -0.15}, "emptiest_Cu_site_before_it_was_emptied": {"height_A": -0.81, "neighbours_A": {"N": [2.17, 2.18]}, "next_atom_beyond_those_A": 2.51, "Voronoi_volume_A3": 10.9}, "nearest_atom_to_that_site_now_A": 2.19, "Ag_to_that_A": 2.4, "over_the_lowest_form_eV": {"r²SCAN": 0.08}}, {"form": "C", "Ag": {"height_A": -0.95, "neighbours_A": {"N": [2.28, 2.42], "Cu": [2.49, 2.52, 2.52, 2.53, 2.6, 2.66, 2.68, 2.69], "Ti": [2.92]}, "next_atom_beyond_those_A": 3.03, "Voronoi_volume_A3": 12.9, "from_the_nearest_Cu_site_A": 0.21, "Bader_charge_e": 0.15}, "emptiest_Cu_site_before_it_was_emptied": {"height_A": -0.81, "neighbours_A": {"N": [2.17, 2.18]}, "next_atom_beyond_those_A": 2.51, "Voronoi_volume_A3": 10.9}, "nearest_atom_to_that_site_now_A": 2.2, "Ag_to_that_A": 2.38, "over_the_lowest_form_eV": {"r²SCAN": 0.27}}, {"form": "D", "Ag": {"height_A": -0.94, "neighbours_A": {"N": [2.26, 2.43], "Cu": [2.5, 2.52, 2.55, 2.55, 2.59, 2.64, 2.66, 2.7]}, "next_atom_beyond_those_A": 2.98, "Voronoi_volume_A3": 12.9, "from_the_nearest_Cu_site_A": 0.21, "Bader_charge_e": 0.15}, "emptiest_Cu_site_before_it_was_emptied": {"height_A": -0.81, "neighbours_A": {"N": [2.17, 2.18]}, "next_atom_beyond_those_A": 2.51, "Voronoi_volume_A3": 10.9}, "nearest_atom_to_that_site_now_A": 2.19, "Ag_to_that_A": 2.37, "over_the_lowest_form_eV": {"r²SCAN": 0.28}}], "lowest_form_over_the_lowest_state_of_Ag_here_eV": {"r²SCAN": 0.12, "PBEsol": 0.31, "RPBE": 0.05}, "main_hops": [{"hop": 1, "between_forms": ["C", "D"], "atoms_that_move_A": [["Ag", 2.21]], "Ag_at_the_top": {"height_A": -1.02, "neighbours_A": {"N": [2.09], "Cu": [2.37, 2.44, 2.49, 2.7, 2.71]}, "next_atom_beyond_those_A": 3.06, "Voronoi_volume_A3": 14.8, "Bader_charge_e": 0.18}, "top_over_its_two_ends_eV": {"r²SCAN": [0.44, 0.44]}, "top_over_the_lowest_form_eV": {"r²SCAN": 0.72}}, {"hop": 2, "between_forms": ["one that isn't listed", "one that isn't listed"], "atoms_that_move_A": [["Cu", 2.39]], "Cu_at_the_top": {"height_A": -0.92, "neighbours_A": {"N": [1.91]}, "next_atom_beyond_those_A": 2.31, "Voronoi_volume_A3": 13.7, "Bader_charge_e": 0.32}, "top_over_the_lowest_form_eV": {"r²SCAN": 0.76}}, {"hop": 3, "between_forms": ["one that isn't listed", "one that isn't listed"], "atoms_that_move_A": [["Cu", 2.38]], "Cu_at_the_top": {"height_A": -0.92, "neighbours_A": {"N": [1.91]}, "next_atom_beyond_those_A": 2.3, "Voronoi_volume_A3": 13.7, "Bader_charge_e": 0.32}, "top_over_the_lowest_form_eV": {"r²SCAN": 0.77}}, {"hop": 4, "between_forms": ["C", "D"], "atoms_that_move_A": [["Cu", 2.52]], "Cu_at_the_top": {"height_A": -0.9, "neighbours_A": {"N": [1.94], "Cu": [2.26, 2.39], "Ag": [2.43]}, "next_atom_beyond_those_A": 2.63, "Voronoi_volume_A3": 13.7, "Bader_charge_e": 0.35}, "top_over_its_two_ends_eV": {"r²SCAN": [0.53, 0.53]}, "top_over_the_lowest_form_eV": {"r²SCAN": 0.8}}], "lowest_route_along_[-101]": {"hops_in_a_repeat": 16, "repeat_A": {"[-101]": 2.53, "[1-21]": 4.38}, "highest_hop": 4, "migration_barrier_eV": {"r²SCAN": 0.8, "PBEsol": 0.98, "RPBE": 0.59}}, "lowest_route_along_[1-21]": {"hops_in_a_repeat": 16, "repeat_A": {"[-101]": 2.53, "[1-21]": 4.38}, "highest_hop": 4, "migration_barrier_eV": {"r²SCAN": 0.8, "PBEsol": 0.98, "RPBE": 0.59}}}, {"defect": "Ag as an interstitial, or on a site beside an interstitial Cu atom", "not_calculated": "The learned potential put this defect's forms, and any routes that it found, over 1 eV above another's."}], "result": {"in the perfect crystal": {"carried_in_r²SCAN_by": "Ag in place of Cu, with one Cu vacancy", "activation_energy_eV": {"r²SCAN": 1.8, "PBEsol": 1.92, "RPBE": 1.56}}, "along [-101]": {"carried_in_r²SCAN_by": "Ag in place of Cu, with one Cu vacancy", "activation_energy_eV": {"r²SCAN": 0.92, "PBEsol": 1.29, "RPBE": 0.64}}, "along [1-21]": {"carried_in_r²SCAN_by": "Ag in place of Cu, with one Cu vacancy", "activation_energy_eV": {"r²SCAN": 0.92, "PBEsol": 1.29, "RPBE": 0.64}}, "segregation_energy_eV_negative_if_bound": {"r²SCAN": -0.01, "PBEsol": -0.05, "RPBE": -0.07}, "easiest_top_over_the_lowest_state_in_the_perfect_crystal_eV": {"r²SCAN": 0.91, "PBEsol": 1.24, "RPBE": 0.57}, "easiest_direction_less_the_perfect_crystal_eV": {"r²SCAN": -0.87, "PBEsol": -0.63, "RPBE": -0.92}, "agreement": "The methods agree on the sign. In r²SCAN, PBEsol and RPBE the activation energy is lower along the interface. They span 0.29 eV, or 32% of the largest.", "with_the_segregation_energy_counted": {"about": "That difference plus the segregation energy is the change in the activation energy of the flux of Ag, while it's dilute and in equilibrium with the perfect crystal. A strongly bound one soon fills its sites, and then gains less.", "easiest_direction_less_the_perfect_crystal_eV": {"r²SCAN": -0.89, "PBEsol": -0.68, "RPBE": -0.99}, "agreement": "The methods agree on the sign. In r²SCAN, PBEsol and RPBE that flux has a lower activation energy along the interface. They span 0.31 eV, or 31% of the largest."}, "log10_rates": {"about": "The common logarithm of (kT/h) exp(−E/kT), per second, with that activation energy as E. The prefactor is assumed, and entropies and correlation are left out, so it may be off by a few powers of ten.", "at_100_C": {"easiest direction": {"r²SCAN": 0.5, "PBEsol": -4.5, "RPBE": 4.2, "spread": 8.7}, "perfect crystal": {"r²SCAN": -11.4, "PBEsol": -13.0, "RPBE": -8.2, "spread": 4.8}}, "at_400_C": {"easiest direction": {"r²SCAN": 6.3, "PBEsol": 3.5, "RPBE": 8.4, "spread": 4.9}, "perfect crystal": {"r²SCAN": -0.3, "PBEsol": -1.2, "RPBE": 1.5, "spread": 2.7}}}}, "structures": {"of": "Ag in place of Cu, with one Cu vacancy, at the interface, relaxed in r²SCAN", "cell_A": [[7.5849, 4.3791, 0.0], [-7.5849, 4.3791, 0.0], [0.0, 0.0, 22.9093]], "interface_at_z_A": 11.45, "symbols": "Ti Ti Ti N N N Ti Ti Ti N N N Ti Ti Ti N N N Cu Cu Cu Cu Cu Cu Cu Cu Cu Cu Cu Cu N N N Ti Ti Ti N N N Ti Ti Ti N N N N N N Ti Ti Ti N N N Ti Ti Ti N N N N N N Ti Ti Ti N N N Ti Ti Ti N N N Cu Cu Cu Cu Cu Cu Cu Cu Cu Cu Cu Cu Cu Cu Cu Cu Cu Cu Cu Cu Cu Cu Cu Cu Cu Cu Cu Cu Cu Cu Cu Cu Cu Cu Cu Cu Cu Cu Cu Cu Cu Cu Cu Cu Cu Cu Cu Cu Cu Cu Cu Cu Cu Cu Cu Cu Cu Cu Cu Cu Cu Cu Cu Cu Cu Cu Cu Cu Cu Cu Ag", "lowest_form_A": [[1.69, 2.92, 18.44], [1.68, 0.01, 18.44], [4.21, 1.46, 18.44], [-0.0, 2.92, 19.38], [5.05, 0.01, 19.52], [2.52, 1.47, 19.52], [-0.84, 7.3, 18.44], [-0.85, 4.39, 18.44], [1.68, 5.84, 18.44], [-2.53, 7.3, 19.38], [2.52, 4.38, 19.52], [-0.0, 5.84, 19.52], [4.22, 7.3, 18.44], [4.21, 4.39, 18.44], [6.73, 5.84, 18.44], [2.52, 7.3, 19.38], [7.58, 4.38, 19.52], [5.05, 5.84, 19.52], [-0.0, 2.92, 21.28], [1.27, 0.71, 21.13], [3.8, 0.76, 21.13], [2.5, 2.93, 21.13], [-2.53, 7.3, 21.28], [-1.26, 5.09, 21.13], [1.27, 5.14, 21.13], [-0.03, 7.31, 21.13], [2.52, 7.3, 21.28], [3.8, 5.09, 21.13], [6.33, 5.14, 21.13], [5.03, 7.31, 21.13], [0.0, 2.92, 12.38], [5.06, -0.01, 12.27], [2.52, 1.43, 12.28], [3.37, -0.0, 13.38], [0.86, 1.46, 13.34], [3.34, 2.92, 13.24], [1.68, 0.0, 14.67], [4.21, 1.47, 14.66], [1.69, 2.92, 14.65], [2.53, 1.47, 15.89], [-0.01, 2.92, 15.89], [5.06, 0.0, 15.9], [0.84, 1.46, 17.11], [3.36, 2.92, 17.12], [3.37, 0.01, 17.12], [-2.53, 7.3, 12.37], [2.52, 4.41, 12.25], [-0.01, 5.84, 12.26], [0.86, 4.39, 13.31], [-1.68, 5.83, 13.35], [0.84, 7.3, 13.34], [-0.84, 4.38, 14.66], [1.68, 5.84, 14.66], [-0.85, 7.3, 14.66], [-0.01, 5.84, 15.89], [-2.54, 7.3, 15.88], [2.53, 4.38, 15.88], [-1.69, 5.84, 17.12], [0.84, 7.3, 17.12], [0.84, 4.38, 17.11], [2.53, 7.3, 12.4], [7.57, 4.38, 12.26], [5.06, 5.84, 12.27], [5.9, 4.39, 13.35], [3.38, 5.84, 13.34], [5.9, 7.3, 13.35], [4.21, 4.38, 14.65], [6.74, 5.84, 14.66], [4.22, 7.3, 14.67], [5.05, 5.85, 15.89], [2.53, 7.3, 15.9], [7.58, 4.38, 15.89], [3.37, 5.84, 17.12], [5.9, 7.3, 17.12], [5.9, 4.38, 17.11], [1.26, 2.19, 0.32], [2.53, 0.02, 0.31], [5.05, 0.01, 0.27], [3.77, 2.2, 0.32], [2.52, 1.47, 2.38], [1.26, 3.66, 2.37], [-1.27, 3.66, 2.37], [-0.01, 1.47, 2.37], [1.26, 0.75, 4.43], [-0.01, 2.94, 4.43], [2.52, 2.94, 4.43], [3.79, 0.75, 4.43], [2.53, 0.01, 6.49], [1.25, 2.22, 6.48], [3.8, 2.22, 6.48], [5.05, 0.02, 6.49], [1.23, 3.73, 8.52], [-0.06, 1.46, 8.56], [-1.27, 3.66, 8.56], [3.79, 0.72, 10.78], [1.24, 0.73, 10.76], [0.04, 2.9, 10.5], [-1.26, 6.57, 0.32], [-0.0, 4.4, 0.31], [2.52, 4.39, 0.27], [1.25, 6.58, 0.32], [-0.01, 5.85, 2.38], [-1.26, 8.04, 2.36], [-3.8, 8.04, 2.37], [-2.54, 5.85, 2.36], [-1.28, 5.13, 4.43], [-2.53, 7.32, 4.42], [-0.0, 7.32, 4.43], [1.26, 5.13, 4.43], [-0.02, 4.41, 6.48], [-1.26, 6.59, 6.49], [1.26, 6.59, 6.5], [2.52, 4.4, 6.48], [-1.26, 8.04, 8.56], [0.0, 5.86, 8.61], [-2.48, 5.84, 8.56], [-3.77, 8.12, 8.53], [0.01, 7.27, 10.66], [1.28, 5.04, 10.66], [-1.26, 5.12, 10.66], [-2.59, 7.28, 10.49], [3.79, 6.57, 0.32], [5.06, 4.4, 0.31], [7.58, 4.39, 0.27], [6.3, 6.58, 0.32], [5.05, 5.85, 2.38], [3.79, 8.04, 2.37], [1.26, 8.04, 2.37], [2.52, 5.85, 2.37], [3.79, 5.13, 4.43], [2.52, 7.31, 4.43], [5.05, 7.32, 4.43], [6.32, 5.13, 4.43], [5.07, 4.41, 6.48], [3.79, 6.59, 6.51], [6.31, 6.59, 6.5], [7.59, 4.4, 6.49], [3.82, 8.03, 8.58], [5.04, 5.86, 8.62], [2.52, 5.85, 8.56], [1.23, 8.03, 8.57], [5.08, 7.28, 10.68], [6.28, 5.07, 10.66], [3.74, 5.06, 10.68], [2.53, 7.29, 10.51], [2.53, 1.55, 8.72]], "top_of_the_easiest_route_A": [[1.69, 2.92, 18.44], [1.68, 0.01, 18.44], [4.21, 1.46, 18.44], [-0.0, 2.92, 19.38], [5.05, 0.01, 19.52], [2.52, 1.47, 19.52], [-0.84, 7.3, 18.44], [-0.85, 4.39, 18.44], [1.68, 5.84, 18.44], [-2.53, 7.3, 19.38], [2.52, 4.38, 19.52], [-0.0, 5.84, 19.52], [4.22, 7.3, 18.44], [4.21, 4.39, 18.44], [6.73, 5.84, 18.44], [2.52, 7.3, 19.38], [7.58, 4.38, 19.52], [5.05, 5.84, 19.52], [-0.0, 2.92, 21.28], [1.27, 0.71, 21.13], [3.8, 0.76, 21.13], [2.5, 2.93, 21.13], [-2.53, 7.3, 21.28], [-1.26, 5.09, 21.13], [1.27, 5.14, 21.13], [-0.03, 7.31, 21.13], [2.52, 7.3, 21.28], [3.8, 5.09, 21.13], [6.33, 5.14, 21.13], [5.03, 7.31, 21.13], [0.0, 2.9, 12.38], [5.09, -0.01, 12.28], [2.52, 1.44, 12.32], [3.38, -0.01, 13.29], [0.83, 1.43, 13.3], [3.36, 2.9, 13.34], [1.68, -0.0, 14.66], [4.21, 1.45, 14.66], [1.68, 2.91, 14.67], [2.52, 1.45, 15.89], [-0.0, 2.91, 15.89], [5.05, -0.01, 15.89], [0.84, 1.46, 17.12], [3.36, 2.92, 17.12], [3.37, 0.0, 17.12], [-2.55, 7.28, 12.38], [2.52, 4.4, 12.35], [-0.01, 5.82, 12.28], [0.84, 4.37, 13.35], [-1.7, 5.82, 13.33], [0.82, 7.29, 13.34], [-0.85, 4.37, 14.67], [1.67, 5.84, 14.67], [-0.85, 7.29, 14.67], [-0.01, 5.84, 15.9], [-2.53, 7.3, 15.9], [2.52, 4.38, 15.9], [-1.69, 5.84, 17.12], [0.84, 7.3, 17.12], [0.84, 4.38, 17.12], [2.52, 7.29, 12.39], [7.56, 4.35, 12.28], [5.04, 5.83, 12.29], [5.88, 4.36, 13.34], [3.37, 5.83, 13.36], [5.9, 7.28, 13.35], [4.21, 4.37, 14.67], [6.74, 5.82, 14.66], [4.21, 7.3, 14.67], [5.05, 5.84, 15.9], [2.53, 7.3, 15.89], [7.58, 4.38, 15.89], [3.37, 5.84, 17.12], [5.89, 7.3, 17.12], [5.9, 4.38, 17.12], [1.27, 2.2, 0.31], [2.54, 0.04, 0.31], [5.06, 0.02, 0.26], [3.78, 2.22, 0.31], [2.54, 1.5, 2.36], [1.27, 3.7, 2.35], [-1.26, 3.7, 2.36], [0.01, 1.51, 2.35], [1.29, 0.79, 4.4], [0.01, 3.0, 4.4], [2.55, 2.99, 4.38], [3.81, 0.79, 4.4], [2.56, 0.07, 6.45], [1.27, 2.29, 6.41], [3.84, 2.29, 6.41], [5.06, 0.09, 6.49], [1.23, 3.78, 8.44], [2.56, 1.59, 8.36], [0.07, 1.56, 8.55], [-1.27, 3.8, 8.55], [2.55, 0.63, 10.56], [-0.04, 3.02, 10.48], [-1.26, 6.58, 0.31], [0.01, 4.42, 0.31], [2.53, 4.4, 0.26], [1.25, 6.59, 0.31], [0.0, 5.89, 2.37], [-1.24, 8.08, 2.35], [-3.78, 8.08, 2.35], [-2.52, 5.88, 2.35], [-1.26, 5.19, 4.42], [-2.5, 7.38, 4.39], [0.02, 7.37, 4.43], [1.28, 5.18, 4.41], [-0.0, 4.5, 6.46], [-1.24, 6.67, 6.49], [1.28, 6.65, 6.51], [2.56, 4.47, 6.43], [-1.18, 8.17, 8.55], [0.01, 5.98, 8.62], [-2.53, 5.95, 8.55], [-3.68, 8.17, 8.43], [0.12, 7.49, 10.64], [1.16, 5.19, 10.66], [-1.32, 5.25, 10.66], [-2.41, 7.42, 10.49], [3.8, 6.58, 0.31], [5.07, 4.42, 0.31], [7.59, 4.4, 0.26], [6.31, 6.6, 0.31], [5.07, 5.89, 2.37], [3.8, 8.07, 2.36], [1.27, 8.07, 2.36], [2.54, 5.88, 2.36], [3.82, 5.18, 4.41], [2.55, 7.35, 4.43], [5.07, 7.37, 4.44], [6.36, 5.19, 4.42], [5.12, 4.5, 6.45], [3.83, 6.65, 6.51], [6.35, 6.67, 6.5], [7.64, 4.47, 6.49], [3.8, 8.16, 8.6], [5.13, 5.99, 8.62], [2.56, 5.86, 8.53], [1.34, 8.15, 8.58], [5.03, 7.52, 10.66], [6.46, 5.22, 10.69], [3.97, 5.23, 10.64], [2.56, 7.13, 10.5], [2.59, 3.06, 10.47]]}, "run_times": ["search for forms and paths on the learned potential PET-MAD, 13 runs (107 to 147 atoms): 2 to 5,897 s each on 8 vCPUs (AMD EPYC, Intel Xeon).", "search for forms and paths on the learned potential PET-MAD, 2 runs (146 to 148 atoms): 1,203 to 7,546 s each on 16 vCPUs (AMD EPYC).", "r²SCAN relaxations of forms, paths and saddles in the DFT code, 30 runs (107 to 147 atoms): 128 to 1,860 s each on 8 vCPUs (AMD EPYC, AMD EPYC 9755, Intel Xeon, Intel Xeon 6975P-C).", "r²SCAN single point, with a search for lower electronic states, in the DFT code, 13 runs (108 to 147 atoms): 42 to 63 s each on one H100.", "PBEsol stresses of the perfect crystal, for its lattice, in the DFT code (1 atoms): 4 s on 16 vCPUs (AMD EPYC).", "PBEsol single point, with a search for lower electronic states, in the DFT code, 9 runs (107 to 147 atoms): 24 to 33 s each on one H100.", "RPBE stresses of the perfect crystal, for its lattice, in the DFT code (1 atoms): 5 s on 16 vCPUs (AMD EPYC).", "RPBE single point, with a search for lower electronic states, in the DFT code, 9 runs (107 to 147 atoms): 23 to 43 s each on one H100.", "r²SCAN single point, with a search for lower electronic states, in the DFT code, 4 runs (107 atoms): 468 to 1,140 s each on 16 vCPUs (AMD EPYC, Intel Xeon)."]}